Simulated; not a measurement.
{"series": "Competing phases: perovskite CaTiO₃ with 2 La for Ca and 2 M for Ti in 8 formula units, with its cations in a quasi-random order, stress-free", "what_changes": "M", "about": "These values are gathered from the members' own records, and the series may have further members that aren't given here. A pair of members is compared in the methods that have both. The methods disagree on it if two put it in opposite orders, each by more than any stated margin, and it's otherwise too close to tell if one is within that margin. Signs are counted likewise. A percentage is null where the mean size is within the margin. Agreement between methods doesn't show that they're right.", "quantities": [{"quantity": "its energy over the compounds into which it could split, in meV per formula unit", "methods_and_checks": ["DFT in VASP at 0 K, in small ordered cells, from structures that the learned potential PET-MAD proposed. Each functional has its own relaxations, but for HSE06, which is on the r²SCAN+rVV10 structures. For such cells it has no check against measurements. A doped cell is one arrangement in one shape of cell, either of which can decide the sign of a change."], "members": [{"member": "Al", "note": "As the cell repeats, its added La and Al atoms form endless rows of sites under 4 Å apart. ", "r²SCAN+rVV10": 55.7, "PBEsol": 44.0, "LDA": 55.8, "HSE06": 42.3}, {"member": "Ga", "note": "As the cell repeats, its added La and Ga atoms form endless rows of sites under 4 Å apart. ", "r²SCAN+rVV10": 31.9, "PBEsol": 17.8, "LDA": 26.3, "HSE06": 17.7}, {"member": "Sc", "note": "As the cell repeats, its added La and Sc atoms form endless rows of sites under 4 Å apart. ", "r²SCAN+rVV10": 70.5, "PBEsol": 57.5, "LDA": 69.7, "HSE06": 61.7}], "agreement": {"margin": 1.5, "all methods": {"on_each_member's_sign": {"agree": 3, "disagree": 0}, "on_each_pair's_order": {"agree": 3, "disagree": 0}}, "PBEsol against r²SCAN+rVV10": {"on_each_member's_sign": {"agree": 3, "disagree": 0}, "on_each_pair's_order": {"agree": 3, "disagree": 0}, "mean_difference": -12.9, "mean_absolute_difference_as_percent_of_the_mean_size": 24.5, "mean_absolute_difference_in_changes_between_members_as_percent_of_their_mean_size": 6.2}, "LDA against r²SCAN+rVV10": {"on_each_member's_sign": {"agree": 3, "disagree": 0}, "on_each_pair's_order": {"agree": 3, "disagree": 0}, "mean_difference": -2.1, "mean_absolute_difference_as_percent_of_the_mean_size": 4.1, "mean_absolute_difference_in_changes_between_members_as_percent_of_their_mean_size": 14.8}, "HSE06 against r²SCAN+rVV10": {"on_each_member's_sign": {"agree": 3, "disagree": 0}, "on_each_pair's_order": {"agree": 3, "disagree": 0}, "mean_difference": -12.1, "mean_absolute_difference_as_percent_of_the_mean_size": 23.0, "mean_absolute_difference_in_changes_between_members_as_percent_of_their_mean_size": 14.0}}}]}